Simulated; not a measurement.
{"property": "ideal biaxial strength", "host": "TiAl", "host_structure": "L1₀", "load": "biaxial tension in (1 1 0)", "series": ["Ideal strengths of L1₀ TiAl", "The ideal strength of L1₀ crystals in biaxial tension in (1 1 0)"], "definition": "The crystal is stretched equally along x and y, in (1 1 0), as in a strained film. It is free along the normal, and its atoms relax. The stress is the mean of xx and yy. The x axis is along [0 0 1]. The ideal strength is the first peak of the true stress against the engineering strain, along a path that keeps the cell's periodicity and the symmetry that the load leaves. It is an upper bound for a crystal with no defects, and real ones usually fail far below it.", "method": "r²SCAN, PBEsol and RPBE each relaxed the crystal and followed its own path, in VASP 6.6.1 (a patched build), in a cell of 2 atoms with 4,500 k-points and Methfessel–Paxton smearing of 0.2 eV. All values are from plane waves to 600 eV and the PAW datasets Ti_sv_GW and Al. Stresses were corrected for the basis's Pulay stress. An optimiser of ours relaxed whatever the load's symmetry leaves free, until what was left should change the stress by about 1% or 0.02 GPa, though a point, even the peak, can be some 6% high where the crystal is about to give way. The highest point was then nudged, within that symmetry, and relaxed again more tightly. A fall of under 2% or 0.12 GPa isn't counted as a peak. The peak is the highest calculated point, so its strain can be off by half a step, and its stress can be about 2% low. The runs had no spin, and at the highest stress a start from parallel moments found no lower state. r²SCAN's path was tested near its highest stress, and further back if it was unstable there. The test took the phonons by finite displacements (Phonopy), at the 16 wavevectors of a supercell of 32 atoms with 128 k-points, and long waves in every direction from the elastic constants under that stress. It misses instabilities at other wavevectors, and any that has healed by that strain. Wavevectors are in the conventional cell's reciprocal vectors. There is no spin–orbit coupling, zero-point motion or temperature.", "known_errors": "Values of this sort haven't been checked against measurements. In a sample of cases, a finer k-mesh with less smearing moved most peaks by under 1%, but several metals' by up to 7%. Where a curve pauses, the mesh can also decide whether that pause counts as the first peak, and so change the value severalfold. Single points in a second code, our DFT code, on the same structures gave most peak stresses within 2%, and all over 1 GPa within 6%. A metal's first slope is less certain than its peak. ", "peak_stress_GPa": {"r2SCAN": 22.9, "PBEsol": 22.4, "RPBE": 19.9}, "agreement": "The methods span 3 GPa, or 14% of their mean size.", "strain_at_the_peak_percent": {"r2SCAN": 22.0, "PBEsol": 22.0, "RPBE": 22.0}, "how_the_path_ends": {"r2SCAN, PBEsol and RPBE": "The stress passes through a smooth peak."}, "earlier_instability": "In r²SCAN the path becomes unstable at about 5.2% strain and 10.6 GPa, which is 46% of its highest stress, by a soft phonon at q = (1, 0, 0.5). Beyond that the crystal would leave this path. It may fail there, or turn into a less symmetric form that carries more, which wasn't followed.", "peak_stress_over_modulus_under_this_load_r2SCAN": 0.099, "unstrained_crystal": {"space_group": "P4/mmm (123)", "conventional_cell_to_which_the_indices_refer": {"r2SCAN": {"a_ang": 3.975, "c_ang": 4.062}, "PBEsol": {"a_ang": 3.955, "c_ang": 4.04}, "RPBE": {"a_ang": 4.024, "c_ang": 4.104}}, "modulus_under_this_load_from_the_elastic_constants_r2SCAN_GPa": 232, "the_same_from_a_parabola_through_the_path's_first_three_points_r2SCAN_GPa": 232, "structure_r2SCAN": {"cell_ang": [[0.0, 2.811, 0.0], [0.0, 0.0, 2.811], [4.062, 0.0, 0.0]], "atoms_ang": ["Ti 0.000 0.000 0.000", "Al 2.031 1.405 1.405"]}}, "path_r2SCAN": {"columns": ["strain_percent", "stress_GPa", "energy_meV_per_atom", "volume_change_percent", "strain_along_z_percent", "the_Ti–Ti_bond_that_stretches_most_ang"], "rows": ["0.0 | 0.0 | 0.0 | 0.0 | 0.0 | 2.811", "0.8 | 1.83 | 1.5 | 1.1 | -0.5 | 2.833", "2.0 | 4.46 | 9.2 | 2.7 | -1.3 | 2.867", "4.0 | 8.48 | 35.8 | 5.6 | -2.4 | 2.923", "6.0 | 11.9 | 77.9 | 8.6 | -3.3 | 2.98", "8.0 | 14.9 | 133.6 | 11.8 | -4.1 | 3.036", "10.0 | 17.3 | 201.0 | 15.1 | -4.8 | 3.092", "12.0 | 19.2 | 278.4 | 18.6 | -5.5 | 3.148", "14.0 | 20.7 | 363.8 | 22.0 | -6.1 | 3.204", "16.0 | 21.7 | 455.4 | 25.4 | -6.8 | 3.261", "18.0 | 22.4 | 551.7 | 28.9 | -7.5 | 3.317", "20.0 | 22.8 | 651.6 | 32.6 | -7.9 | 3.373", "22.0 | 22.9 | 753.9 | 36.4 | -8.4 | 3.429", "24.0 | 22.7 | 857.1 | 40.1 | -8.9 | 3.486", "26.0 | 22.3 | 959.9 | 43.5 | -9.6 | 3.542"]}, "tests_of_stability_r2SCAN": {"columns": ["strain_percent", "lowest_phonon", "stiffness_of_the_softest_long_wave_GPa"], "rows": ["4.0 | 1.72 THz at q = (1, 0, 0.5) | 30.0", "6.0 | 1.35i THz at q = (1, 0, 0.5) | 20.5", "8.0 | 2.00i THz at q = (1, 0, 0.5) | 12.6", "12.0 | 3.07i THz at q = (1, 0, 0.5) | 3.5", "18.0 | 4.09i THz at q = (1, 0, 0.5) | 1.2"]}, "path_PBEsol_strain_percent_and_stress_GPa": "0.0 0.0; 0.8 1.74; 2.0 4.27; 4.0 8.19; 6.0 11.6; 8.0 14.4; 10.0 16.8; 12.0 18.6; 14.0 20.0; 16.0 21.1; 18.0 21.8; 20.0 22.2; 22.0 22.4; 24.0 22.3; 26.0 22.1; 28.0 21.7", "path_RPBE_strain_percent_and_stress_GPa": "0.0 0.01; 0.8 1.61; 2.0 3.94; 4.0 7.49; 6.0 10.5; 8.0 13.1; 10.0 15.2; 12.0 16.8; 14.0 18.1; 16.0 18.9; 18.0 19.5; 20.0 19.8; 22.0 19.9; 24.0 19.8; 26.0 19.5", "at_the_highest_stress_r2SCAN": {"space_group": "Pmmm (47)", "stresses_xx_yy_zz_yz_xz_xy_GPa_tension_positive": [23.4, 22.4, 0.0, 0.0, 0.0, 0.0], "bonds_in_the_cell_with_their_lengths_unstrained_and_here_ang": ["1 Ti–Ti: 2.81 to 3.43", "1 Al–Al: 2.81 to 3.43", "8 Ti–Al: 2.84 to 3.28", "1 Ti–Ti: 2.81 to 2.58", "1 Al–Al: 2.81 to 2.58"], "structure": {"cell_ang": [[0.0, 3.429, 0.0], [0.0, 0.0, 2.575], [4.956, 0.0, 0.0]], "atoms_ang": ["Ti 0.000 0.000 0.000", "Al 2.478 1.715 1.288"]}}, "run_times": ["r²SCAN relaxation of the crystal, in VASP (2 atoms): 382 s on 16 vCPUs (AMD EPYC).", "r²SCAN relaxations along the path, in VASP (2 atoms): 852 s on 16 vCPUs (AMD EPYC).", "r²SCAN single point at the peak, and a trial of moments, in VASP (2 atoms): 384 s on 16 vCPUs (AMD EPYC).", "r²SCAN phonons and stiffness of the unstrained crystal, in VASP (32 atoms): 2,165 s on 32 vCPUs (AMD EPYC).", "r²SCAN phonons and stiffness of the strained crystal, in VASP, 5 runs (32 atoms): 3,389 to 7,675 s each on 32 vCPUs (AMD EPYC, Intel Xeon).", "PBEsol relaxation of the crystal, in VASP (2 atoms): 45 s on 16 vCPUs (AMD EPYC).", "PBEsol relaxations along the path, in VASP (2 atoms): 593 s on 16 vCPUs (AMD EPYC).", "RPBE relaxation of the crystal, in VASP (2 atoms): 51 s on 16 vCPUs (AMD EPYC).", "RPBE relaxations along the path, in VASP (2 atoms): 350 s on 16 vCPUs (AMD EPYC)."]}